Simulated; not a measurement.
{"property": "nucleation of a metal on a surface: a small cluster, flat against heaped", "metal": "Au", "atoms": 2, "substrate": "Ru(0001), with a full layer of H in fcc hollows", "series": ["Au clusters on Ru(0001), with a full layer of H in fcc hollows, by the number of atoms", "Clusters of 2 atoms on Ru(0001), with a full layer of H in fcc hollows, by the metal", "Clusters of 2 Au atoms, by the substrate"], "slab": "The slab was cut from the bulk crystal, with 4 atomic layers. The lowest 2 are held at the bulk's places. Its cell has 80 atoms.", "method": "Plane-wave PAW DFT, with a dipole correction, a 3×3 k-mesh and 0.15 eV of Gaussian smearing, from which the energies are extrapolated to none. r²SCAN+rVV10 (cutoff 510 eV) chose the structures. RPBE (510 eV) and PBEsol (510 eV) relaxed those again wherever they give a value, with no wider search. All are on r²SCAN+rVV10's lattice. In the DFT code each final energy had a search for lower electronic states with collinear spins, which doesn't try every magnetic order. There is no spin–orbit, zero-point or thermal term, and no vibrations were calculated. The free atom is in each method's lowest state, which needn't be the real atom's.", "search": "The learned potentials PET-MAD-S v1.6.0 and PET-OMat-S v1.0.0 (with D3) and a third one relaxed 350 random, grown and altered starts, and any that split or came within 4.3 Å of its periodic image was dropped. r²SCAN+rVV10 at 450 eV on a 2×2 k-mesh shifted off Γ began to relax 10 of their low structures, and went on with 4, of which 3 had the full settings. A potential also chose some of the relaxations' steps, but every structure here ends on DFT's own forces (at most 0.06 eV/Å, or 0.08 in the other relaxed methods).", "definitions": "A cluster is heaped if an atom sits on top of others, or stands over 1.2 Å above one and clearly further from the slab, so an upright one counts. Any other is called flat, and can be tilted, puckered or even three-dimensional. Either may be a saddle. One under which a bond of the slab has parted counts apart, as reacted. Reactions, alloying and defects weren't searched for. But for their difference, the energies are of the lower of flat and heaped, and a positive binding is a gain.", "known_errors": "This method missed our own marks against measurements. In r²SCAN+rVV10, dimers' binding on metals had a median error of 47% (0.09 eV; always guessing the measured median gives 34%), too strong in 6 of 14, with the right sign in 10 of 11 changes over 0.1 eV. Lone atoms' binding, nearly all on metals, had a median error of 26% (0.53 eV; always guessing the measured median gives 15%), too strong in 21 of 26, with the right sign in 48 of 62 changes over 0.1 eV. Whether the flat cluster of six is the lower gave the observed wetting in 50 of 59 pairs, and wrongly said 'wets' in 9 and 'does not wet' in 0, while guessing that metals alone are wetted gets 50. No nitride, silica or passivated face was among these. A search of twice the effort from another seed, on 25 random pairs of this sort, ended over 0.1 eV lower for 8 of 129 structures and as much higher for 1 (by at most 1.2 eV, or 11% of that one's binding against free atoms). It found 6 forms that the first hadn't, and missed 3. With a denser mesh (and a metal one layer thicker) or a wider sheet, the binding per atom of 12 clusters of four against free atoms moved by at most 0.09 eV (2%). Heaped less flat moved by at most 0.11 eV (10% of its mean size), but for one case whose new search missed the lowest heap, by 2.0 eV.", "doubts": ["Some of these results are doubtful; see the notes after them."], "energies_eV": {"binding per atom, against lone adatoms": {"r²SCAN+rVV10": 0.08, "RPBE": 0.32, "PBEsol": 0.07}, "binding of the last atom, against a lone adatom": {"r²SCAN+rVV10": 0.16, "RPBE": 0.64, "PBEsol": 0.13}, "energy per atom over the bulk metal": {"r²SCAN+rVV10": 1.52, "RPBE": 0.86, "PBEsol": 1.4}, "binding per atom, against free atoms": {"r²SCAN+rVV10": 2.3, "RPBE": 1.59, "PBEsol": 2.34}}, "agreement_on_the_sign": {"binding per atom, against lone adatoms": "all 3 methods agree"}, "forms_not_found": {"flat": "Of the flat structures that r²SCAN+rVV10 followed, 3 reacted with the surface."}, "reacted_over_the_lowest_intact_in_r²SCAN+rVV10_eV": -0.63, "structures_in_r²SCAN+rVV10": {"surface_cell_ang": [[10.79, 0.0], [-5.39, 9.34]], "heaped": {"shape": "a line", "raised_atoms": 1, "distances_between_neighbours_ang": [2.49], "each_atom's_nearest_in_the_slab_ang": ["H 4.11", "H 2.08, H 2.10, H 2.11"], "heights_over_the_clean_slab's_highest_atom_but_H_ang": [4.87, 2.38], "largest_move_of_a_slab_atom_but_H_ang": 0.01, "bader_charge_e": -0.19, "atoms'_Hirshfeld_moments_muB": [0.0, 0.0], "moment_of_the_cell_muB": 0.0, "work_function_eV": 5.44, "binding_within_the_cluster_lifted_off_and_frozen_eV": 2.47, "binding_of_that_frozen_cluster_to_the_slab_eV": 2.13, "distance_to_its_periodic_image_ang": 10.8, "atoms_from_its_middle_ang": ["Au 0.04 -0.04 1.24", "Au -0.04 0.04 -1.24"], "nearest_slab_atoms_ang": ["H -1.44 0.85 -2.55", "H 1.39 0.86 -2.56", "H -0.04 -1.61 -2.56", "Ru -0.03 1.59 -3.62", "Ru -1.38 -0.74 -3.62", "Ru 1.31 -0.74 -3.62", "H -0.03 3.15 -2.60", "H -2.73 -1.53 -2.60"]}, "reacted": {"shape": "a line", "distances_between_neighbours_ang": [2.6], "each_atom's_nearest_in_the_slab_ang": ["H 1.71, Ru 2.74, Ru 2.74, Ru 2.85", "H 2.32, H 2.32, H 2.46, Ru 2.67"], "heights_over_the_clean_slab's_highest_atom_but_H_ang": [2.31, 2.69], "slab_bonds_parted": {"H–Ru": 2}, "largest_move_of_a_slab_atom_but_H_ang": 0.11, "bader_charge_e": -0.14, "atoms'_Hirshfeld_moments_muB": [0.0, 0.0], "moment_of_the_cell_muB": 0.0, "work_function_eV": 4.8, "distance_to_its_periodic_image_ang": 8.7, "atoms_from_its_middle_ang": ["Au 1.11 0.64 -0.19", "Au -1.11 -0.64 0.19"], "nearest_slab_atoms_ang": ["H 2.55 1.47 -0.60", "H 0.09 -1.67 -1.51", "H -1.40 0.92 -1.51", "H -2.72 -1.57 -1.43", "Ru -1.34 -0.77 -2.47", "Ru 0.01 1.58 -2.52", "Ru 1.38 -0.78 -2.52", "Ru 2.68 1.55 -2.39", "H 2.72 -1.57 -1.47", "H 0.01 3.14 -1.47", "H 4.10 0.80 -1.50", "H 2.75 3.16 -1.50"]}}, "lone_adatom": {"binding_against_the_free_atom_eV": {"r²SCAN+rVV10": 2.22, "RPBE": 1.27, "PBEsol": 2.27}, "in_r²SCAN+rVV10": {"each_atom's_nearest_in_the_slab_ang": ["H 2.12, H 2.12, H 2.12, Ru 2.78, Ru 2.79, Ru 2.79"], "heights_over_the_clean_slab's_highest_atom_but_H_ang": [2.31], "largest_move_of_a_slab_atom_but_H_ang": 0.02, "bader_charge_e": -0.06, "atoms'_Hirshfeld_moments_muB": [0.0], "moment_of_the_cell_muB": 0.0, "work_function_eV": 4.72}}, "free_atom's_unpaired_electrons": {"r²SCAN+rVV10": 1.0, "RPBE": 1.0, "PBEsol": 1.0}, "bulk_metal_cohesive_energy_eV": {"r²SCAN+rVV10": 3.82, "RPBE": 2.46, "PBEsol": 3.73}, "clean_slab_in_r²SCAN+rVV10": {"work_function_eV": 5.06}, "notes_on_the_results": {"doubts": ["With 1 and 2 Au a reacted structure lies lower in r²SCAN+rVV10, so the intact ones that the energies use are only metastable."]}, "run_times": ["relaxations with a learned potential, and not DFT, 3 runs (81 to 82 atoms): 5 to 10 s each on one shared H100.", "search for a cluster's structures on the learned potential PET-MAD-S v1.6.0, 2 runs (81 to 82 atoms): 102 to 341 s each on 8 vCPUs (AMD EPYC, Intel Xeon).", "search for a cluster's structures on the learned potential PET-OMat-S v1.0.0, 2 runs (81 to 82 atoms): 125 to 259 s each on 8 vCPUs (AMD EPYC, Intel Xeon).", "r²SCAN+rVV10 points of a first look at a cluster (first steps chosen on PET-MAD-S v1.6.0, corrected to them), in the DFT code, 5 runs (81 to 82 atoms): 95 to 303 s each on 8 vCPUs (AMD EPYC, AMD EPYC 9755, Intel Xeon).", "r²SCAN+rVV10 points of a first look at a cluster (first steps chosen on PET-OMat-S v1.0.0, corrected to them), in the DFT code, 10 runs (81 to 82 atoms): 107 to 313 s each on 8 vCPUs (AMD EPYC, AMD EPYC 9755).", "r²SCAN+rVV10 points of a first look at a cluster, in the DFT code, 5 runs (81 to 82 atoms): 82 to 252 s each on 8 vCPUs (AMD EPYC, AMD EPYC 9755).", "r²SCAN+rVV10 points that relax a cluster (first steps chosen on PET-OMat-S v1.0.0, corrected to them), in the DFT code (82 atoms): 402 s on 8 vCPUs (AMD EPYC 9755).", "r²SCAN+rVV10 points that relax a cluster, with the search for lower states (first steps chosen on PET-MAD-S v1.6.0, corrected to them), in the DFT code, 3 runs (81 to 82 atoms): 1,310 to 1,531 s each on 16 vCPUs (Intel Xeon).", "r²SCAN+rVV10 points that relax a cluster, with the search for lower states (first steps chosen on PET-OMat-S v1.0.0, corrected to them), in the DFT code, 4 runs (81 to 82 atoms): 808 to 2,577 s each on 16 vCPUs (AMD EPYC, AMD EPYC 9755, Intel Xeon).", "RPBE points that relax a cluster, with the search for lower states (first steps chosen on PET-OMat-S v1.0.0, corrected to them), in the DFT code (82 atoms): 496 s on 16 vCPUs (Intel Xeon).", "PBEsol points that relax a cluster, with the search for lower states (first steps chosen on PET-OMat-S v1.0.0, corrected to them), in the DFT code (82 atoms): 356 s on 16 vCPUs (Intel Xeon).", "r²SCAN+rVV10 single points of a cluster lifted off its slab, with the search for lower states, in the DFT code (2 atoms): 41 s on 8 vCPUs (AMD EPYC 9755).", "r²SCAN+rVV10 relaxation of a clean slab (80 atoms): 507 s on 16 vCPUs (AMD EPYC).", "test of whether clusters break a slab's bonds, on the learned potential PET-MAD-S v1.6.0 (84 atoms): 111 s on 4 vCPUs (Intel Xeon).", "test of whether clusters break a slab's bonds, on the learned potential PET-OMat-S v1.0.0 (84 atoms): 91 s on 4 vCPUs (Intel Xeon).", "drawing of a cluster's random starts, 14 runs (81 to 86 atoms): 2 to 5 s each on 4 vCPUs (AMD EPYC, Intel Xeon).", "RPBE relaxation of a clean slab, 2 runs (80 atoms): 26 to 483 s each on 16 vCPUs (AMD EPYC).", "RPBE points that relax a cluster, with the search for lower states (first steps chosen on PET-MAD-S v1.6.0, corrected to them), in the DFT code, 2 runs (81 atoms): 678 to 1,859 s each on 16 vCPUs (AMD EPYC, Intel Xeon).", "PBEsol relaxation of a clean slab, 2 runs (80 atoms): 29 to 568 s each on 16 vCPUs (AMD EPYC).", "PBEsol points that relax a cluster, with the search for lower states (first steps chosen on PET-MAD-S v1.6.0, corrected to them), in the DFT code, 2 runs (81 atoms): 382 to 514 s each on 16 vCPUs (AMD EPYC, Intel Xeon 6975P-C).", "r²SCAN+rVV10 single point of a clean slab, with the search for lower states, in the DFT code (80 atoms): 492 s on 16 vCPUs (AMD EPYC).", "r²SCAN+rVV10 states of a free atom in the DFT code (1 atoms): 33 s on 8 vCPUs (AMD EPYC).", "r²SCAN+rVV10 relaxation of a bulk metal in the DFT code (1 atoms): 11 s on 8 vCPUs (AMD EPYC).", "RPBE single point of a clean slab, with the search for lower states, in the DFT code (80 atoms): 256 s on 16 vCPUs (AMD EPYC).", "RPBE states of a free atom in the DFT code (1 atoms): 12 s on 8 vCPUs (AMD EPYC).", "RPBE relaxation of a bulk metal in the DFT code (1 atoms): 10 s on 8 vCPUs (AMD EPYC).", "PBEsol single point of a clean slab, with the search for lower states, in the DFT code (80 atoms): 253 s on 16 vCPUs (AMD EPYC).", "PBEsol states of a free atom in the DFT code (1 atoms): 11 s on 8 vCPUs (AMD EPYC).", "PBEsol relaxation of a bulk metal in the DFT code (1 atoms): 8 s on 8 vCPUs (AMD EPYC)."]}